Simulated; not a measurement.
{"formula": "AgSbO(SeO3)2", "space_group": "Cmcm", "property": "band gap", "method": {"name": "HSE06, without phonons or spin–orbit coupling, but for the values that name the coupling", "program": "dft", "known_error": "In our tests on 80 compounds of Cu or Ag, HSE06 missed the measured gap by 0.35 eV on average, and was usually too narrow."}, "notes": ["The change that spin–orbit coupling makes to the gap is from HSE06 made self-consistent with it.", "Coordinates of k are in the reciprocal axes of the conventional cell."], "structure": {"cell": {"a": 10.713, "b": 7.802, "c": 7.149}, "sites": [["Ag", "4a", 0, 0, 0], ["Sb", "4b", 0, 0.5, 0], ["Se", "8g", 0.2122, 0.2418, 0.25], ["O", "4c", 0, 0.5945, 0.25], ["O", "8g", 0.1516, 0.046, 0.25], ["O", "16h", 0.1305, 0.3252, 0.056]], "relaxed_in": "r²SCAN+rVV10", "starting_structure": "a guess, made by putting other elements into another crystal's structure, and relaxing or resizing it with learned potentials"}, "values": {"band_gap_eV": 3.27, "gap_type": "direct", "valence_top_at": "zone-boundary point k = (1, 0, 0)", "conduction_bottom_at": "zone-boundary point k = (1, 0, 0)", "least_direct_gap_eV": 3.27, "band_gap_with_spin_orbit_eV": 3.24, "least_direct_gap_with_spin_orbit_eV": 3.24}, "ground_state": {"method": "r²SCAN+rVV10", "program": "dft", "energy_above_hull_meV_per_atom": 0, "band_gap_eV": 2.18, "band_gap_with_spin_orbit_eV": 2.15, "magnetic_order": "none"}, "run_times": {"this_property": ["HSE06 single point with band energies, 2 runs (22 atoms): 29 s (3×3×3 k-mesh, bands at 1 k-point) and 53 s (48 k-points, bands at 5 k-points) on 16 vCPUs (AMD EPYC).", "HSE06+SOC single point with band energies (22 atoms, 3×3×3 k-mesh, bands at 1 k-point): 4.2 min on 16 vCPUs (AMD EPYC).", "Together these used 89 vCPU-minutes."]}}